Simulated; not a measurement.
{"subject": "Diffusion of Cl along the Σ13 (320)[001] symmetric tilt boundary of Cu (fcc)", "series": ["Solutes and the host's own atoms diffusing along the Σ13 (320)[001] symmetric tilt boundary of Cu (fcc), in which the moving element changes", "Diffusion of Cl along grain boundaries of Cu (fcc), in which the boundary changes", "Diffusion of Cl along the Σ13 (320)[001] symmetric tilt boundary of metals, in which the host changes"], "method": "Plane-wave PAW r²SCAN, at a cutoff of 450 eV, with no spin–orbit coupling, zero-point energy, tunnelling or entropy. The periodic cell has 150 sites and one defect, 8.4 Å from its images. Its size is fixed, as are the atoms at its second boundary, 12.6 Å away. The perfect crystal's cell has 108 sites, and meshes that are about as dense. A learned potential proposed the defect's forms and the hops between them, some of several atoms at once, within about 4.5 Å of the boundary. An optimiser of ours then relaxed on r²SCAN's forces the forms that might be lowest, and the forms and saddles of the lowest routes, aiming at 0.03 eV/Å, on 6 k-points and with a Gaussian smearing of 0.25 eV. Those runs had no spin. It passed by those of the host's hops that the potential, corrected by the case's DFT results, put about 0.3 eV or more under their route's top. For some lesser hop it found only a path that stays under the route's top, and no saddle. Hops in which atoms pass from site to site in a ring round the cell were left out. Each relaxed hop was traced from end to end, in steps that move no atom by more than about 1 Å, so a short one may have no points but its ends and its top. No frequencies were calculated. Each energy is a single point on 35 k-points, with a search for lower electronic states, extrapolated from a smearing of 0.15 eV. There the program solves a few k-points and interpolates to the rest, and the search's trials take a coarser mesh. The other methods are such single points on r²SCAN's deciding structures, on 35 k-points, scaled to their own volume of Cu: PBEsol (390 eV, lengths × 0.9964) and RPBE (390 eV, lengths × 1.0269). Lengths, charges and moments are r²SCAN's. A route is a chain of hops that carries Cl on without end, at least partly along the named direction, and its migration barrier is its highest point over that defect's lowest form. A guest and its vacancy or extra atom travel together, within about half the cell's width, so routes on which they part are left out. Each activation energy counts from the lowest state in its own cell, so where the boundary binds the mover it can have a higher one than the crystal and still carry more. An activation energy adds the cost of forming that defect from the lowest state of Cl in the same cell, with the host's atoms taken from or given to the perfect crystal.", "known_errors": "In random cases without a gap, a second search, twice as hard and on another potential, changed the easiest direction's value by 0.03 eV on average (2% of the mean value), and by over 0.1 eV in 4 of 32, and the other direction's by 0.02 eV on average (1% of the mean value), and by over 0.1 eV in 3 of 32. In tests, mostly of metals' grain boundaries, a new search in a cell of about twice the area changed the easiest direction's value by 0.15 eV on average (8% of the mean value), and by over 0.1 eV in 7 of 12, and the other direction's by 0.13 eV on average (6% of the mean value), and by over 0.1 eV in 3 of 11. One ordered boundary or interface at 0 K isn't a real one, which is more disordered and has many routes.", "lab_check": "This sort missed its lab check, of activation energies in metals. Differences between guests in one metal were off by 0.41 eV, or 148% of their measured size. Differences between metals' self-diffusion were off by 0.50 eV, or 54% of their measured size. Most guests' measurements are of the triple product, which includes segregation, and were compared with the route's top over the guest in the perfect crystal. The median of three of our higher-energy boundaries stood for a polycrystal. Each was taken in its easiest direction, though a real polycrystal needs the harder ones too.", "clean_boundary": {"method": "r²SCAN", "crystal": "fcc", "sigma": 13, "disorientation_deg": 22.62, "energy_J_m2": 0.842, "excess_volume_A": 0.23, "work_of_separation_J_m2": 3.01, "roomiest_hole_radius_A": 1.97, "roomiest_hole_radius_in_the_bulk_A": 1.79, "repeat_in_coincidence_cells": 1, "found_by": "A search of 3,648 trials on interatomic potentials, ranked by the learned PET-MAD, varied the grains' slide, the boundary's number of atoms and its repeat, at the crystal's composition. r²SCAN relaxed the lowest candidates, and this is the lowest of those that ended soundly, or the simplest that ties with it. Another form lies within 3% of its energy."}, "doubts": ["Some of these results are doubtful; see the notes after them."], "in_the_perfect_crystal": [{"defect": "Cl on a site", "searched": {"PET-MAD": {"starts": 5, "forms": 1}, "r²SCAN": {"forms": 1}}, "forms": [{"form": "A", "Cl": {"neighbours_A": {"Cu": [2.6, 2.6, 2.6, 2.61, 2.61, 2.61, 2.61, 2.62, 2.62, 2.62, 2.62, 2.62]}, "next_atom_beyond_those_A": 3.58, "Voronoi_volume_A3": 12.6, "from_the_nearest_Cu_site_A": 0.01, "Bader_charge_e": -0.61}, "over_the_lowest_form_eV": {"r²SCAN": 0.0}}], "lowest_form_over_the_lowest_state_of_Cl_here_eV": {"r²SCAN": 0.0, "PBEsol": 0.0, "RPBE": 0.0}}, {"defect": "Cl in place of Cu, with one Cu vacancy", "searched": {"PET-MAD": {"starts": 20, "forms": 5, "paths": 17}, "r²SCAN": {"forms": 2, "paths": 1, "further_tops_looked_at": 3}}, "forms": [{"form": "A", "Cl": {"neighbours_A": {"Cu": [2.33, 2.33, 2.33, 2.33]}, "next_atom_beyond_those_A": 2.82, "Voronoi_volume_A3": 15.1, "from_the_nearest_Cu_site_A": 1.17, "Bader_charge_e": -0.59}, "emptiest_Cu_site_before_it_was_emptied": {"neighbours_A": {"Cu": [2.53, 2.53, 2.53, 2.53, 2.53, 2.53, 2.53, 2.53, 2.53, 2.53, 2.53, 2.53]}, "next_atom_beyond_those_A": 3.58, "Voronoi_volume_A3": 11.4}, "nearest_atom_to_that_site_now_A": 1.36, "Cl_to_that_A": 1.36, "over_the_lowest_form_eV": {"r²SCAN": 0.0}}, {"form": "B", "Cl": {"neighbours_A": {"Cu": [2.58, 2.58, 2.59, 2.59, 2.6, 2.6, 2.61, 2.62, 2.63, 2.63, 2.67, 2.68]}, "next_atom_beyond_those_A": 3.56, "Voronoi_volume_A3": 12.6, "from_the_nearest_Cu_site_A": 0.04, "Bader_charge_e": -0.61}, "emptiest_Cu_site_before_it_was_emptied": {"neighbours_A": {"Cu": [2.53, 2.53, 2.53, 2.53, 2.53, 2.53, 2.53, 2.53, 2.53, 2.53, 2.53, 2.53]}, "next_atom_beyond_those_A": 3.58, "Voronoi_volume_A3": 11.4}, "nearest_atom_to_that_site_now_A": 2.43, "Cl_to_that_A": 4.42, "over_the_lowest_form_eV": {"r²SCAN": 0.86}}], "lowest_form_over_the_lowest_state_of_Cl_here_eV": {"r²SCAN": 0.28, "PBEsol": 0.47, "RPBE": 0.24}, "main_hops": [{"hop": 1, "between_forms": ["A", "B"], "atoms_that_move_A": [["Cu", 2.44], ["Cl", 1.21]], "Cl_at_the_top": {"neighbours_A": {"Cu": [2.37, 2.4, 2.42, 2.52, 2.59, 2.71, 2.75, 2.82, 2.86, 2.86, 2.94]}, "next_atom_beyond_those_A": 3.04, "Voronoi_volume_A3": 13.3, "Bader_charge_e": -0.6}, "top_over_its_two_ends_eV": {"r²SCAN": [1.16, 0.3]}, "top_over_the_lowest_form_eV": {"r²SCAN": 1.16}}], "lowest_route_in_any_direction": {"hops_in_a_repeat": 7, "repeat_A": 2.53, "highest_hop": 1, "migration_barrier_eV": {"r²SCAN": 1.16, "PBEsol": 1.12, "RPBE": 1.01}}}, {"defect": "Cl as an interstitial, or on a site beside an interstitial Cu atom", "not_calculated": "The learned potential put this defect's forms, and any routes that it found, over 1 eV above another's."}], "at_the_boundary": [{"defect": "Cl on a site", "searched": {"PET-MAD": {"starts": 26, "forms": 11}, "r²SCAN": {"forms": 4}}, "forms": [{"form": "A", "Cl": {"height_A": 0.99, "neighbours_A": {"Cu": [2.34, 2.42, 2.42, 2.51, 2.51]}, "next_atom_beyond_those_A": 2.81, "Voronoi_volume_A3": 14.2, "from_the_nearest_Cu_site_A": 0.78, "Bader_charge_e": -0.61}, "over_the_lowest_form_eV": {"r²SCAN": 0.0}}, {"form": "B", "Cl": {"height_A": 0.0, "neighbours_A": {"Cu": [2.45, 2.46, 2.47, 2.48]}, "next_atom_beyond_those_A": 2.74, "Voronoi_volume_A3": 15.3, "from_the_nearest_Cu_site_A": 0.58, "Bader_charge_e": -0.59}, "over_the_lowest_form_eV": {"r²SCAN": 0.01}}, {"form": "C", "Cl": {"height_A": 0.92, "neighbours_A": {"Cu": [2.22, 2.3, 2.31, 2.31, 2.56]}, "next_atom_beyond_those_A": 2.91, "Voronoi_volume_A3": 13.4, "from_the_nearest_Cu_site_A": 0.69, "Bader_charge_e": -0.62}, "over_the_lowest_form_eV": {"r²SCAN": 0.02}}], "lowest_form_over_the_lowest_state_of_Cl_here_eV": {"r²SCAN": 0.29, "PBEsol": 0.22, "RPBE": 0.25}}, {"defect": "Cl in place of Cu, with one Cu vacancy", "searched": {"PET-MAD": {"starts": 207, "forms": 131, "paths": 347}, "r²SCAN": {"forms": 25, "paths": 20, "further_tops_looked_at": 22}}, "forms": [{"form": "A", "Cl": {"height_A": 0.0, "neighbours_A": {"Cu": [2.33, 2.53, 2.53, 2.68, 2.69, 2.69, 2.69]}, "next_atom_beyond_those_A": 3.27, "Voronoi_volume_A3": 15.3, "from_the_nearest_Cu_site_A": 1.21, "Bader_charge_e": -0.61}, "emptiest_Cu_site_before_it_was_emptied": {"height_A": 1.13, "neighbours_A": {"Cu": [2.27, 2.36, 2.41, 2.41, 2.45, 2.45, 2.51, 2.51, 2.53, 2.68]}, "next_atom_beyond_those_A": 3.32, "Voronoi_volume_A3": 11.3}, "nearest_atom_to_that_site_now_A": 1.22, "Cl_to_that_A": 1.22, "over_the_lowest_form_eV": {"r²SCAN": 0.0}}, {"form": "B", "Cl": {"height_A": 0.77, "neighbours_A": {"Cu": [2.31, 2.39, 2.45, 2.47, 2.51, 2.61]}, "next_atom_beyond_those_A": 2.96, "Voronoi_volume_A3": 14.1, "from_the_nearest_Cu_site_A": 0.98, "Bader_charge_e": -0.61}, "emptiest_Cu_site_before_it_was_emptied": {"height_A": 1.13, "neighbours_A": {"Cu": [2.27, 2.36, 2.41, 2.41, 2.45, 2.45, 2.51, 2.51, 2.53, 2.68]}, "next_atom_beyond_those_A": 3.32, "Voronoi_volume_A3": 11.3}, "nearest_atom_to_that_site_now_A": 1.93, "Cl_to_that_A": 3.0, "over_the_lowest_form_eV": {"r²SCAN": 0.75}}, {"form": "C", "Cl": {"height_A": 0.33, "neighbours_A": {"Cu": [2.33, 2.33, 2.42, 2.62, 2.62, 2.72, 2.88, 2.88]}, "next_atom_beyond_those_A": 3.17, "Voronoi_volume_A3": 15.4, "from_the_nearest_Cu_site_A": 1.43, "Bader_charge_e": -0.62}, "emptiest_Cu_site_before_it_was_emptied": {"height_A": 1.74, "neighbours_A": {"Cu": [2.41, 2.41, 2.47, 2.49, 2.49, 2.59, 2.62, 2.66, 2.66, 2.66, 2.66]}, "next_atom_beyond_those_A": 3.33, "Voronoi_volume_A3": 12.5}, "nearest_atom_to_that_site_now_A": 2.08, "Cl_to_that_A": 2.08, "over_the_lowest_form_eV": {"r²SCAN": 0.87}}, {"form": "D", "Cl": {"height_A": 3.45, "neighbours_A": {"Cu": [2.38, 2.39, 2.4, 2.44]}, "next_atom_beyond_those_A": 2.69, "Voronoi_volume_A3": 13.2, "from_the_nearest_Cu_site_A": 0.48, "Bader_charge_e": -0.62}, "emptiest_Cu_site_before_it_was_emptied": {"height_A": 1.13, "neighbours_A": {"Cu": [2.27, 2.36, 2.41, 2.41, 2.45, 2.45, 2.51, 2.51, 2.53, 2.68]}, "next_atom_beyond_those_A": 3.32, "Voronoi_volume_A3": 11.3}, "nearest_atom_to_that_site_now_A": 1.81, "Cl_to_that_A": 3.3, "host_atoms_well_off_their_sites": 2, "over_the_lowest_form_eV": {"r²SCAN": 1.13}}, {"form": "E", "Cl": {"height_A": 3.68, "neighbours_A": {"Cu": [2.33, 2.34, 2.35, 2.35, 2.49, 2.71, 2.82]}, "next_atom_beyond_those_A": 3.06, "Voronoi_volume_A3": 14.6, "from_the_nearest_Cu_site_A": 1.2, "Bader_charge_e": -0.6}, "emptiest_Cu_site_before_it_was_emptied": {"height_A": 3.82, "neighbours_A": {"Cu": [2.46, 2.46, 2.49, 2.5, 2.5, 2.55, 2.56, 2.57, 2.57, 2.57, 2.57, 2.59]}, "next_atom_beyond_those_A": 3.37, "Voronoi_volume_A3": 11.5}, "nearest_atom_to_that_site_now_A": 1.36, "Cl_to_that_A": 1.36, "over_the_lowest_form_eV": {"r²SCAN": 1.5}}], "lowest_form_over_the_lowest_state_of_Cl_here_eV": {"r²SCAN": 0.0, "PBEsol": 0.0, "RPBE": 0.0}, "main_hops": [{"hop": 1, "between_forms": ["one that isn't listed", "one that isn't listed"], "atoms_that_move_A": [["Cu", 2.45], ["Cl", 0.96]], "Cl_at_the_top": {"height_A": 0.13, "neighbours_A": {"Cu": [2.26, 2.4, 2.54, 2.6, 2.77, 2.8, 2.88, 2.9]}, "next_atom_beyond_those_A": 3.01, "Voronoi_volume_A3": 14.6, "Bader_charge_e": -0.61}, "top_over_the_lowest_form_eV": {"r²SCAN": 1.0}}, {"hop": 2, "between_forms": ["one that isn't listed", "one that isn't listed"], "atoms_that_move_A": [["Cu", 2.83], ["Cu", 1.97], ["Cl", 1.2]], "Cl_at_the_top": {"height_A": 0.74, "neighbours_A": {"Cu": [2.37, 2.38, 2.49, 2.54, 2.76, 2.77, 2.87, 2.93]}, "next_atom_beyond_those_A": 3.01, "Voronoi_volume_A3": 15.4, "Bader_charge_e": -0.61}, "top_over_the_lowest_form_eV": {"r²SCAN": 1.02}}, {"hop": 3, "between_forms": ["one that isn't listed", "one that isn't listed"], "atoms_that_move_A": [["Cu", 2.33], ["Cu", 1.98], ["Cl", 1.36]], "Cl_at_the_top": {"height_A": 1.21, "neighbours_A": {"Cu": [2.4, 2.47, 2.51, 2.55, 2.56, 2.63, 2.74]}, "next_atom_beyond_those_A": 3.08, "Voronoi_volume_A3": 14.4, "Bader_charge_e": -0.6}, "top_over_the_lowest_form_eV": {"r²SCAN": 1.03}}, {"hop": 4, "between_forms": ["B", "C"], "atoms_that_move_A": [["Cu", 2.32], ["Cl", 1.12]], "Cl_at_the_top": {"height_A": 0.62, "neighbours_A": {"Cu": [2.34, 2.37, 2.38, 2.5, 2.56, 2.61]}, "next_atom_beyond_those_A": 2.88, "Voronoi_volume_A3": 14.3, "Bader_charge_e": -0.61}, "top_over_its_two_ends_eV": {"r²SCAN": [0.31, 0.19]}, "top_over_the_lowest_form_eV": {"r²SCAN": 1.06}}, {"hop": 5, "between_forms": ["one that isn't listed", "E"], "atoms_that_move_A": [["Cu", 2.48], ["Cl", 1.43], ["Cu", 0.94], ["Cu", 0.9], ["Cu", 0.85]], "Cl_at_the_top": {"height_A": 3.67, "neighbours_A": {"Cu": [2.34, 2.34, 2.34, 2.36, 2.42]}, "next_atom_beyond_those_A": 2.68, "Voronoi_volume_A3": 14.5, "Bader_charge_e": -0.6}, "top_over_the_lowest_form_eV": {"r²SCAN": 1.52}}, {"hop": 6, "between_forms": ["D", "E"], "atoms_that_move_A": [["Cu", 1.99], ["Cl", 1.69]], "Cl_at_the_top": {"height_A": 3.69, "neighbours_A": {"Cu": [2.34, 2.35, 2.35, 2.35, 2.46]}, "next_atom_beyond_those_A": 2.76, "Voronoi_volume_A3": 14.5, "Bader_charge_e": -0.6}, "top_over_its_two_ends_eV": {"r²SCAN": [0.4, 0.02]}, "top_over_the_lowest_form_eV": {"r²SCAN": 1.52}}], "lowest_route_along_[001]": {"hops_in_a_repeat": 10, "repeat_A": {"[001]": 3.58, "[2-30]": 0.0}, "highest_hop": 4, "migration_barrier_eV": {"r²SCAN": 1.06, "PBEsol": 1.07, "RPBE": 0.92}}, "lowest_route_along_[2-30]": {"highest_hop": 6, "migration_barrier_eV": {"r²SCAN": 1.52, "PBEsol": 1.51, "RPBE": 1.32}}}, {"defect": "Cl as an interstitial, or on a site beside an interstitial Cu atom", "searched": {"PET-MAD": {"starts": 148, "forms": 54, "paths": 567}, "r²SCAN": {"forms": 11, "paths": 10, "further_tops_looked_at": 10}}, "forms": [{"form": "A", "Cl": {"height_A": 0.87, "neighbours_A": {"Cu": [2.23, 2.32, 2.32, 2.33]}, "next_atom_beyond_those_A": 2.62, "Voronoi_volume_A3": 13.7, "from_the_nearest_Cu_site_A": 0.63, "Bader_charge_e": -0.61}, "Cu_atom_farthest_off_a_site": {"height_A": 0.0, "neighbours_A": {"Cu": [2.25, 2.25, 2.4, 2.4, 2.48, 2.48, 2.49, 2.49, 2.55, 2.72, 2.73]}, "next_atom_beyond_those_A": 3.41, "Voronoi_volume_A3": 10.8, "from_the_nearest_Cu_site_A": 1.75}, "Cl_to_that_A": 5.47, "host_atoms_well_off_their_sites": 1, "over_the_lowest_form_eV": {"r²SCAN": 0.0}}, {"form": "B", "Cl": {"height_A": 0.0, "neighbours_A": {"Cu": [2.38, 2.38, 2.45, 2.46, 2.63, 2.74, 2.74, 2.95]}, "next_atom_beyond_those_A": 3.09, "Voronoi_volume_A3": 14.5, "from_the_nearest_Cu_site_A": 0.87, "Bader_charge_e": -0.6}, "Cu_atom_farthest_off_a_site": {"height_A": 0.0, "neighbours_A": {"Cu": [2.26, 2.26, 2.4, 2.51, 2.51, 2.57, 2.57, 2.73, 2.73, 2.75], "Cl": [2.63]}, "next_atom_beyond_those_A": 3.53, "Voronoi_volume_A3": 11.8, "from_the_nearest_Cu_site_A": 1.74}, "Cl_to_that_A": 2.63, "host_atoms_well_off_their_sites": 1, "over_the_lowest_form_eV": {"r²SCAN": 0.0}}, {"form": "C", "Cl": {"height_A": 0.0, "neighbours_A": {"Cu": [2.42, 2.42, 2.47, 2.47]}, "next_atom_beyond_those_A": 2.83, "Voronoi_volume_A3": 15.4, "from_the_nearest_Cu_site_A": 0.69, "Bader_charge_e": -0.58}, "Cu_atom_farthest_off_a_site": {"height_A": 0.0, "neighbours_A": {"Cu": [2.25, 2.25, 2.37, 2.39, 2.48, 2.48, 2.49, 2.49, 2.55, 2.75, 2.75]}, "next_atom_beyond_those_A": 3.42, "Voronoi_volume_A3": 10.8, "from_the_nearest_Cu_site_A": 1.75}, "Cl_to_that_A": 5.12, "host_atoms_well_off_their_sites": 1, "over_the_lowest_form_eV": {"r²SCAN": 0.11}}, {"form": "D", "Cl": {"height_A": 0.0, "neighbours_A": {"Cu": [2.3, 2.31, 2.31, 2.54, 2.61, 2.62, 2.74, 2.74]}, "next_atom_beyond_those_A": 3.18, "Voronoi_volume_A3": 13.4, "from_the_nearest_Cu_site_A": 0.73, "Bader_charge_e": -0.62}, "Cu_atom_farthest_off_a_site": {"height_A": 0.0, "neighbours_A": {"Cu": [2.27, 2.27, 2.5, 2.51, 2.52, 2.52, 2.52, 2.52, 2.59, 2.65, 2.65]}, "next_atom_beyond_those_A": 3.45, "Voronoi_volume_A3": 11.4, "from_the_nearest_Cu_site_A": 1.75}, "Cl_to_that_A": 3.47, "host_atoms_well_off_their_sites": 3, "over_the_lowest_form_eV": {"r²SCAN": 0.86}}], "lowest_form_over_the_lowest_state_of_Cl_here_eV": {"r²SCAN": 0.5, "PBEsol": 0.44, "RPBE": 0.45}, "main_hops": [{"hop": 1, "between_forms": ["C", "B"], "atoms_that_move_A": [["Cu", 4.14], ["Cu", 2.52]], "Cu_at_the_top": {"height_A": 0.02, "neighbours_A": {"Cl": [2.21], "Cu": [2.31, 2.35, 2.35, 2.43, 2.44]}, "next_atom_beyond_those_A": 2.92, "Voronoi_volume_A3": 12.4, "Bader_charge_e": 0.14}, "top_over_its_two_ends_eV": {"r²SCAN": [0.72, 0.83]}, "top_over_the_lowest_form_eV": {"r²SCAN": 0.83}}, {"hop": 2, "between_forms": ["B", "C"], "atoms_that_move_A": [["Cu", 4.13], ["Cu", 2.52], ["Cl", 1.19]], "Cl_at_the_top": {"height_A": 0.0, "neighbours_A": {"Cu": [2.21, 2.31, 2.31, 2.33, 2.33]}, "next_atom_beyond_those_A": 2.95, "Voronoi_volume_A3": 13.5, "Bader_charge_e": -0.6}, "top_over_its_two_ends_eV": {"r²SCAN": [0.84, 0.73]}, "top_over_the_lowest_form_eV": {"r²SCAN": 0.84}}, {"hop": 3, "between_forms": ["D", "one that isn't listed"], "atoms_that_move_A": [["Cu", 1.54], ["Cu", 1.07], ["Cl", 0.82], ["Cu", 0.81]], "Cl_at_the_top": {"height_A": 0.27, "neighbours_A": {"Cu": [2.31, 2.35, 2.39, 2.41, 2.42, 2.63, 2.71, 2.84]}, "next_atom_beyond_those_A": 2.94, "Voronoi_volume_A3": 12.8, "Bader_charge_e": -0.64}, "top_over_the_lowest_form_eV": {"r²SCAN": 1.3}}, {"hop": 4, "between_forms": ["D", "A"], "atoms_that_move_A": [["Cl", 3.05], ["Cu", 1.93], ["Cu", 1.75]], "Cl_at_the_top": {"height_A": 0.86, "neighbours_A": {"Cu": [2.29, 2.29, 2.35, 2.35, 2.46, 2.6]}, "next_atom_beyond_those_A": 2.88, "Voronoi_volume_A3": 14.0, "Bader_charge_e": -0.61}, "top_over_its_two_ends_eV": {"r²SCAN": [0.49, 1.35]}, "top_over_the_lowest_form_eV": {"r²SCAN": 1.35}}], "lowest_route_along_[001]": {"hops_in_a_repeat": 3, "repeat_A": {"[001]": 3.58, "[2-30]": 0.0}, "highest_hop": 2, "migration_barrier_eV": {"r²SCAN": 0.84, "PBEsol": 0.84, "RPBE": 0.73}}, "lowest_route_along_[2-30]": {"hops_in_a_repeat": 8, "repeat_A": {"[001]": 1.79, "[2-30]": 6.45}, "highest_hop": 4, "migration_barrier_eV": {"r²SCAN": 1.35, "PBEsol": 1.43, "RPBE": 1.17}}}], "result": {"in the perfect crystal": {"carried_in_r²SCAN_by": "Cl in place of Cu, with one Cu vacancy", "activation_energy_eV": {"r²SCAN": 1.44, "PBEsol": 1.6, "RPBE": 1.24}}, "along [001]": {"carried_in_r²SCAN_by": "Cl in place of Cu, with one Cu vacancy", "activation_energy_eV": {"r²SCAN": 1.06, "PBEsol": 1.07, "RPBE": 0.92}}, "along [2-30]": {"carried_in_r²SCAN_by": "Cl in place of Cu, with one Cu vacancy", "activation_energy_eV": {"r²SCAN": 1.52, "PBEsol": 1.51, "RPBE": 1.32}}, "segregation_energy_eV_negative_if_bound": {"r²SCAN": -1.28, "PBEsol": -1.11, "RPBE": -1.11}, "easiest_top_over_the_lowest_state_in_the_perfect_crystal_eV": {"r²SCAN": -0.22, "PBEsol": -0.04, "RPBE": -0.18}, "easiest_direction_less_the_perfect_crystal_eV": {"r²SCAN": -0.38, "PBEsol": -0.53, "RPBE": -0.32}, "agreement": "The methods agree on the sign. In r²SCAN, PBEsol and RPBE the activation energy is lower along the boundary. They span 0.21 eV, or 40% of the largest.", "with_the_segregation_energy_counted": {"about": "That difference plus the segregation energy is the change in the activation energy of the flux of Cl, while it's dilute and in equilibrium with the perfect crystal. A strongly bound one soon fills its sites, and then gains less.", "easiest_direction_less_the_perfect_crystal_eV": {"r²SCAN": -1.67, "PBEsol": -1.64, "RPBE": -1.43}, "agreement": "The methods agree on the sign. In r²SCAN, PBEsol and RPBE that flux has a lower activation energy along the boundary. They span 0.24 eV, or 14% of the largest."}, "log10_rates": {"about": "The common logarithm of (kT/h) exp(−E/kT), per second, with that activation energy as E. The prefactor is assumed, and entropies and correlation are left out, so it may be off by a few powers of ten.", "at_100_C": {"easiest direction": {"r²SCAN": -1.4, "PBEsol": -1.6, "RPBE": 0.5, "spread": 2.1}, "perfect crystal": {"r²SCAN": -6.6, "PBEsol": -8.7, "RPBE": -3.9, "spread": 4.8}}, "at_400_C": {"easiest direction": {"r²SCAN": 5.2, "PBEsol": 5.1, "RPBE": 6.3, "spread": 1.2}, "perfect crystal": {"r²SCAN": 2.4, "PBEsol": 1.2, "RPBE": 3.9, "spread": 2.7}}}}, "structures": {"of": "Cl in place of Cu, with one Cu vacancy, at the boundary, relaxed in r²SCAN", "cell_A": [[5.3635, 6.4461, 0.0], [-5.3635, 6.4461, 0.0], [0.0, 0.0, 25.2424]], "boundary_at_z_A": 12.62, "symbols": "Cu Cu Cu Cu Cu Cu Cu Cu Cu Cu Cu Cu Cu Cu Cu Cu Cu Cu Cu Cu Cu Cu Cu Cu Cu Cu Cu Cu Cu Cu Cu Cu Cu Cu Cu Cu Cu Cu Cu Cu Cu Cu Cu Cu Cu Cu Cu Cu Cu Cu Cu Cu Cu Cu Cu Cu Cu Cu Cu Cu Cu Cu Cu Cu Cu Cu Cu Cu Cu Cu Cu Cu Cu Cu Cu Cu Cu Cu Cu Cu Cu Cu Cu Cu Cu Cu Cu Cu Cu Cu Cu Cu Cu Cu Cu Cu Cu Cu Cu Cu Cu Cu Cu Cu Cu Cu Cu Cu Cu Cu Cu Cu Cu Cu Cu Cu Cu Cu Cu Cu Cu Cu Cu Cu Cu Cu Cu Cu Cu Cu Cu Cu Cu Cu Cu Cu Cu Cu Cu Cu Cu Cu Cu Cu Cu Cu Cu Cu Cl", "lowest_form_A": [[-0.0, 8.95, 0.0], [1.79, 12.72, 0.0], [-0.0, 11.37, 1.13], [1.79, 7.45, 1.27], [1.79, 9.88, 1.74], [1.79, 9.88, 23.51], [1.79, 7.45, 23.97], [-0.0, 11.37, 24.11], [1.79, 2.5, 0.0], [3.58, 6.27, 0.0], [1.79, 4.93, 1.13], [3.58, 1.01, 1.27], [3.58, 3.43, 1.74], [3.58, 3.43, 23.51], [3.58, 1.01, 23.97], [1.79, 4.93, 24.11], [3.58, 8.95, 0.0], [5.36, 12.72, 0.0], [3.58, 11.37, 1.13], [5.36, 7.45, 1.27], [5.36, 9.88, 1.74], [5.36, 9.88, 23.51], [5.36, 7.45, 23.97], [3.58, 11.37, 24.11], [1.79, 12.4, 2.45], [0.0, 8.45, 2.72], [0.0, 10.88, 3.44], [1.79, 6.96, 3.82], [1.79, 9.41, 4.29], [1.79, 11.91, 4.88], [0.01, 7.94, 5.27], [0.0, 10.41, 5.86], [-1.78, 6.46, 6.32], [1.79, 8.94, 6.78], [1.79, 11.42, 7.35], [0.02, 7.45, 7.76], [0.03, 9.94, 8.35], [-0.01, 12.4, 8.8], [1.79, 8.45, 9.26], [1.79, 10.95, 9.88], [0.04, 6.94, 10.19], [0.06, 9.47, 10.86], [-0.01, 11.94, 11.34], [0.02, 6.59, 12.62], [1.79, 10.73, 12.62], [-0.01, 11.94, 13.91], [0.07, 9.47, 14.38], [0.04, 6.94, 15.05], [1.79, 10.96, 15.36], [1.79, 8.45, 15.98], [-0.01, 12.4, 16.44], [0.03, 9.94, 16.89], [0.03, 7.45, 17.49], [1.79, 11.42, 17.89], [1.79, 8.94, 18.46], [-1.78, 6.46, 18.93], [0.0, 10.41, 19.38], [0.01, 7.95, 19.97], [1.79, 11.91, 20.36], [1.79, 9.41, 20.95], [1.79, 6.96, 21.42], [0.0, 10.88, 21.8], [0.0, 8.46, 22.52], [1.79, 12.4, 22.79], [3.58, 5.95, 2.45], [1.79, 2.01, 2.72], [1.79, 4.43, 3.44], [3.58, 0.52, 3.82], [3.58, 2.97, 4.29], [3.58, 5.45, 4.89], [1.79, 1.5, 5.27], [1.79, 3.95, 5.87], [-0.01, 0.01, 6.32], [3.59, 2.49, 6.77], [3.58, 4.94, 7.37], [1.79, 1.01, 7.74], [1.79, 3.47, 8.36], [1.79, 5.92, 8.82], [3.61, 2.02, 9.19], [3.59, 4.43, 9.92], [1.79, 0.54, 10.17], [1.79, 2.99, 10.9], [1.79, 5.39, 11.34], [3.62, 1.56, 11.49], [1.79, 0.31, 12.62], [3.61, 3.96, 12.62], [3.62, 1.56, 13.76], [1.79, 5.39, 13.9], [1.79, 2.99, 14.34], [1.79, 0.54, 15.08], [3.59, 4.43, 15.32], [3.61, 2.02, 16.06], [1.79, 5.92, 16.42], [1.79, 3.47, 16.88], [1.79, 1.01, 17.5], [3.58, 4.94, 17.87], [3.59, 2.49, 18.47], [-0.01, 0.01, 18.93], [1.79, 3.95, 19.37], [1.79, 1.5, 19.97], [3.58, 5.45, 20.35], [3.58, 2.97, 20.95], [3.58, 0.52, 21.42], [1.79, 4.43, 21.8], [1.79, 2.01, 22.52], [3.58, 5.95, 22.79], [5.36, 12.4, 2.45], [3.58, 8.45, 2.72], [3.57, 10.88, 3.44], [5.36, 6.96, 3.82], [5.36, 9.41, 4.29], [5.36, 11.89, 4.89], [3.57, 7.94, 5.27], [3.57, 10.41, 5.86], [1.79, 6.44, 6.31], [5.35, 8.94, 6.77], [5.36, 11.39, 7.37], [3.55, 7.45, 7.76], [3.54, 9.94, 8.35], [3.58, 12.4, 8.8], [5.33, 8.47, 9.19], [5.34, 10.88, 9.92], [3.53, 6.94, 10.19], [3.51, 9.47, 10.87], [3.59, 11.94, 11.34], [5.31, 8.0, 11.49], [3.55, 6.59, 12.62], [5.33, 10.4, 12.62], [5.32, 8.0, 13.76], [3.59, 11.94, 13.91], [3.51, 9.48, 14.38], [3.53, 6.94, 15.06], [5.34, 10.88, 15.32], [5.33, 8.47, 16.06], [3.59, 12.4, 16.44], [3.55, 9.94, 16.89], [3.55, 7.45, 17.49], [5.36, 11.39, 17.87], [5.35, 8.94, 18.47], [1.79, 6.44, 18.93], [3.57, 10.41, 19.38], [3.57, 7.95, 19.97], [5.36, 11.89, 20.35], [5.36, 9.41, 20.95], [5.36, 6.96, 21.42], [3.57, 10.88, 21.8], [3.57, 8.45, 22.52], [5.36, 12.4, 22.79], [1.78, 8.4, 12.62]], "top_of_the_easiest_route_A": [[0.0, 8.95, 0.0], [1.79, 12.72, 0.0], [0.0, 11.37, 1.13], [1.79, 7.45, 1.27], [1.79, 9.88, 1.74], [1.79, 9.88, 23.51], [1.79, 7.45, 23.97], [0.0, 11.37, 24.11], [1.79, 2.5, 0.0], [3.58, 6.27, 0.0], [1.79, 4.93, 1.13], [3.58, 1.01, 1.27], [3.58, 3.43, 1.74], [3.58, 3.43, 23.51], [3.58, 1.01, 23.97], [1.79, 4.93, 24.11], [3.58, 8.95, 0.0], [5.36, 12.72, 0.0], [3.58, 11.37, 1.13], [5.36, 7.45, 1.27], [5.36, 9.88, 1.74], [5.36, 9.88, 23.51], [5.36, 7.45, 23.97], [3.58, 11.37, 24.11], [1.79, 12.41, 2.45], [0.0, 8.46, 2.71], [0.0, 10.89, 3.44], [1.79, 6.97, 3.81], [1.79, 9.42, 4.29], [1.8, 11.91, 4.88], [0.01, 7.96, 5.26], [0.01, 10.43, 5.85], [-1.78, 6.47, 6.3], [1.79, 8.96, 6.77], [1.79, 11.43, 7.35], [0.02, 7.49, 7.75], [0.02, 9.95, 8.33], [0.0, 12.41, 8.8], [1.82, 8.49, 9.22], [1.82, 10.95, 9.85], [0.04, 6.98, 10.18], [0.03, 12.05, 11.3], [1.83, 8.01, 11.62], [0.02, 6.62, 12.66], [2.1, 10.59, 12.64], [0.01, 11.93, 13.93], [1.2, 8.56, 13.87], [0.0, 6.88, 15.14], [1.75, 10.8, 15.31], [1.81, 8.36, 16.11], [-0.01, 12.32, 16.42], [0.01, 9.85, 16.87], [-0.0, 7.4, 17.55], [1.76, 11.34, 17.88], [1.79, 8.89, 18.5], [-1.8, 6.4, 18.95], [0.0, 10.36, 19.39], [-0.0, 7.91, 20.0], [1.78, 11.86, 20.36], [1.79, 9.38, 20.97], [1.79, 6.94, 21.44], [-0.0, 10.86, 21.81], [0.0, 8.44, 22.54], [1.78, 12.39, 22.8], [3.58, 5.96, 2.45], [1.79, 2.01, 2.71], [1.79, 4.44, 3.44], [3.58, 0.53, 3.81], [3.58, 2.98, 4.28], [3.58, 5.46, 4.88], [1.79, 1.52, 5.25], [1.8, 3.98, 5.85], [0.0, 0.02, 6.3], [3.59, 2.51, 6.75], [3.59, 4.97, 7.35], [1.78, 1.02, 7.72], [1.79, 3.51, 8.32], [1.79, 5.97, 8.78], [3.57, 2.04, 9.16], [3.57, 4.49, 9.85], [1.81, 0.56, 10.18], [1.78, 3.05, 10.82], [1.76, 5.5, 11.33], [3.61, 1.59, 11.49], [1.85, 0.28, 12.64], [3.2, 4.02, 12.72], [3.68, 1.6, 13.82], [1.72, 5.49, 13.96], [1.75, 2.97, 14.43], [1.81, 0.46, 15.08], [3.59, 4.37, 15.33], [3.56, 1.96, 16.12], [1.79, 5.86, 16.49], [1.78, 3.42, 16.93], [1.76, 0.94, 17.53], [3.59, 4.88, 17.89], [3.57, 2.44, 18.51], [-0.01, -0.05, 18.94], [1.78, 3.92, 19.39], [1.78, 1.47, 20.0], [3.58, 5.41, 20.36], [3.57, 2.94, 20.97], [3.57, 0.49, 21.44], [1.79, 4.41, 21.81], [1.78, 2.0, 22.53], [3.58, 5.94, 22.79], [5.37, 12.4, 2.45], [3.58, 8.46, 2.72], [3.58, 10.89, 3.44], [5.36, 6.97, 3.81], [5.36, 9.43, 4.28], [5.37, 11.91, 4.88], [3.58, 7.96, 5.26], [3.58, 10.43, 5.86], [1.79, 6.47, 6.3], [5.36, 8.96, 6.76], [5.37, 11.42, 7.34], [3.58, 7.47, 7.73], [3.58, 9.96, 8.32], [3.6, 12.43, 8.78], [5.36, 8.48, 9.18], [5.37, 10.92, 9.86], [3.56, 6.98, 10.2], [3.58, 9.52, 10.84], [3.64, 11.98, 11.31], [5.35, 8.04, 11.51], [3.54, 6.63, 12.66], [5.37, 10.38, 12.63], [5.35, 7.94, 13.78], [3.62, 11.92, 13.96], [3.52, 9.38, 14.34], [3.51, 6.91, 15.06], [5.33, 10.82, 15.38], [5.34, 8.4, 16.08], [3.56, 12.32, 16.48], [3.55, 9.87, 16.92], [3.58, 7.38, 17.53], [5.35, 11.34, 17.9], [5.35, 8.89, 18.5], [1.79, 6.4, 18.95], [3.56, 10.37, 19.39], [3.58, 7.91, 20.0], [5.36, 11.86, 20.37], [5.36, 9.39, 20.97], [5.36, 6.94, 21.43], [3.57, 10.86, 21.81], [3.58, 8.44, 22.53], [5.36, 12.39, 22.79], [-0.04, 9.79, 12.0]]}, "notes_on_the_results": {"doubts": ["For Cl as an interstitial, or on a site beside an interstitial Cu atom, at the boundary: its highest hop along [001] moves 3 atoms at once, by 7.8 Å in all, in a cell only 8.4 Å wide, so its barrier may depend on that width.", "For Cl as an interstitial, or on a site beside an interstitial Cu atom, at the boundary: its highest hop along [2-30] moves 3 atoms at once, by 6.7 Å in all, in a cell only 8.4 Å wide, so its barrier may depend on that width."]}, "run_times": ["search for forms and paths on the learned potential PET-MAD, 30 runs (107 to 151 atoms): 2 to 2,142 s each on 8 vCPUs (AMD EPYC, AMD EPYC 9755, Intel Xeon).", "search for forms and paths on the learned potential PET-MAD, 3 runs (149 to 151 atoms): 36 to 3,651 s each on 16 vCPUs (AMD EPYC, AMD EPYC 9755, Intel Xeon).", "force constants on the learned potential PET-MAD, from which DFT's optimiser starts, 29 runs (149 to 151 atoms): 61 to 246 s each on 8 vCPUs (AMD EPYC, AMD EPYC 9755).", "r²SCAN relaxations of forms, paths and saddles in the DFT code, 37 runs (149 to 151 atoms): 11 to 112 s each on one H100.", "r²SCAN single point, with a search for lower electronic states, in the DFT code, 26 runs (107 to 151 atoms): 32 to 69 s each on one H100.", "PBEsol stresses of the perfect crystal, for its lattice, in the DFT code (1 atoms): 4 s on 16 vCPUs (AMD EPYC).", "PBEsol single point, with a search for lower electronic states, in the DFT code, 13 runs (149 to 151 atoms): 24 to 35 s each on one H100.", "RPBE stresses of the perfect crystal, for its lattice, in the DFT code (1 atoms): 5 s on 16 vCPUs (AMD EPYC).", "RPBE single point, with a search for lower electronic states, in the DFT code, 13 runs (149 to 151 atoms): 25 to 41 s each on one H100.", "r²SCAN single point, with a search for lower electronic states, in the DFT code (150 atoms): 49 s on one H200.", "PBEsol single point, with a search for lower electronic states, in the DFT code (150 atoms): 395 s on 16 vCPUs (AMD EPYC).", "RPBE single point, with a search for lower electronic states, in the DFT code (150 atoms): 380 s on 16 vCPUs (AMD EPYC).", "r²SCAN relaxations of forms, paths and saddles in the DFT code, 5 runs (107 to 108 atoms): 131 to 845 s each on 8 vCPUs (AMD EPYC, Intel Xeon).", "PBEsol single point, with a search for lower electronic states, in the DFT code, 4 runs (107 to 108 atoms): 364 to 733 s each on 8 vCPUs (AMD EPYC, Intel Xeon).", "RPBE single point, with a search for lower electronic states, in the DFT code, 4 runs (107 to 108 atoms): 389 to 1,819 s each on 8 vCPUs (AMD EPYC, AMD EPYC 9755, Intel Xeon).", "r²SCAN single point, with a search for lower electronic states, in the DFT code (108 atoms): 371 s on 16 vCPUs (AMD EPYC)."]}